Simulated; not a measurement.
{"formula": "FrNpS2", "space_group": "P6_3/mmc", "property": "effective masses", "method": {"name": "r²SCAN+rVV10 without spin–orbit coupling or phonons, as the bare bands' conductivity masses, averaged over each edge's carriers at 300 K", "program": "The DFT code and BoltzTraP2 26.3.1", "known_error": "We have no test on magnets or on f bands, whose masses depend strongly on the functional."}, "notes": ["A carrier's mass is the harmonic mean over directions.", "The distance to the next band is the least at one k-point, among the states within 0.1 eV of the edge.", "The masses are averaged over magnetic domains.", "The moments are held in their order, which a real crystal may have lost at 300 K. Another order, even of nearly the same energy, can halve or double a heavy mass.", "In reality an actinide's 5f bands are much changed by spin–orbit coupling and by correlation, which are left out, so the figures for any edge that is made of them are only a rough guide.", "The remaining notes are on the crystal's structure and ground state.", "Nearly all the compounds of Fr from which the hull is built are copies of like elements' compounds, so a missing competing phase is likelier than usual.", "A partly filled 5f shell has several states in r²SCAN, and a calculation can end in one that is up to 0.1 eV per atom above the lowest, with another gap and another ranking of the magnetic orders.", "The ground state's moments on neptunium are the spins alone, without the orbital moments that spin–orbit coupling brings. The real moments on neptunium, and their order, may be quite different, or they may vanish.", "r²SCAN puts the filled 5f levels of neptunium too high and the empty ones too low, so the real gap may be much wider than r²SCAN's. Spin–orbit coupling, which is left out, splits the 5f bands of neptunium, and may change the band gap markedly.", "r²SCAN+rVV10 can choose the wrong magnetic order, or give one to a crystal that really has none."], "caution": "Some of these results are doubtful; see the notes after them.", "structure": {"cell": {"a": 4.2, "c": 16.307}, "sites": [["Fr", "2c", "1/3", "2/3", 0.25], ["Np", "2a", 0, 0, 0], ["S", "4f", "1/3", "2/3", 0.5906]], "relaxed_in": "r²SCAN+rVV10", "starting_structure": "a guess, made by putting other elements into another crystal's structure, with its cell estimated from like compounds, by learned potentials and a fit to DFT's volumes"}, "values": {"electron_mass_mₑ": 0.49, "electron_masses_by_direction_mₑ": {"in the ab plane": 0.45, "along c": 0.6}, "electron_density_of_states_mass_mₑ": 0.77, "effective_density_of_conduction_states_at_300_K_per_cm3": 1.7e+19, "distance_to_the_next_conduction_band_of_its_spin_eV": 0.04, "hole_mass_mₑ": 0.88, "hole_masses_by_direction_mₑ": {"in the ab plane": 0.59, "along c": 30}, "hole_density_of_states_mass_mₑ": 2.8, "effective_density_of_valence_states_at_300_K_per_cm3": 1.2e+20, "distance_to_the_next_valence_band_of_its_spin_eV": 0.0}, "ground_state": {"method": "r²SCAN+rVV10", "program": "dft", "energy_above_hull_meV_per_atom": 0, "magnetic_order": "antiferromagnetic"}, "notes_on_the_results": {"notes": ["The gap of these bands, 0.56 eV, is well under HSE06's, 1.44, so their edges may be other states than the real ones, or have other shapes.", "The magnetic cell is twice as large as the crystal's primitive cell. That folds the bands, so the next band can be the same one, brought from another wavevector."]}, "run_times": {"this_property": ["r²SCAN+rVV10 single point with band energies, 6 runs (16 atoms, 40 k-points, spin-polarised): from 13 min (bands at 248 k-points) to 25 min (bands at 320 k-points) on 16 vCPUs (Intel Xeon), summing to 97 min.", "BoltzTraP2, band interpolation and Boltzmann transport (16 atoms, 16 bands, 611 irreducible k-points): 13 s on 4 vCPUs (AMD EPYC).", "Together these used 26 vCPU-hours."]}}